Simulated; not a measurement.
{"reaction": "Mo(EtCp)2 + H2 → MoH2(EtCp)2", "what": "Oxidative addition in the gas: the metal inserts into the H–H bond of H2.", "abbreviations": {"EtCp": "ethylcyclopentadienyl, C7H9"}, "about": "One reaction of two uncharged molecules in the gas. The first is a precursor for atomic layer or chemical vapour deposition, a fragment of one or the product of its earlier exchanges, and the other a co-reactant, etchant, by-product or radical that it may meet. Such reactions run where doses overlap, and are only analogues of those on a surface. The reaction was listed by rule, so the same pair may react faster in another way, and its molecules may never have been made. Each is taken as a monomer, though some, such as BH3 and many of Al's, dimerise. Formulas show which atoms are joined, and no multiple bonds.", "method": {"program": "PySCF 2.15.1, in Gaussian basis sets with density fitting. Elements beyond Kr have scalar-relativistic core potentials, and lighter ones no relativity.", "search": "The learned potential OrbMol-v2 searched each molecule's shapes, conformers and spins. It sought the path from random guesses with the bonds half made, and by drawing the free molecules together, and followed each saddle down on both sides. Isomers of one complex are taken to interconvert freely.", "structures": "The lowest few forms of each molecule and the lowest path's saddles were relaxed in ωB97X-D3(BJ), in def2-TZVP with def2-SVP on C and H. So were that path's intermediates, and the reactants' complex and the deepest one where the potential binds them by over 34 kJ/mol, in one whole spin. That functional also gave the harmonic vibrations (by finite differences), the dipoles, the Mayer bond orders and the Hirshfeld charges, whose free atoms are spherical, spin-restricted Hartree–Fock ones.", "energies": "Single points on those structures in def2-TZVPD, with no counterpoise correction. ωB97M-V is the main method, and each molecule has the spin that is lowest in it. Open shells are unrestricted, and so is a singlet saddle, pair's complex or molecule with a partly filled d shell, where ωB97X-D3(BJ) finds that lower. Those states were tested for stability only in that functional, from which the others start. The d⁰ molecules of Cr, Ru and Os were tested too, unless a doubt says otherwise, but are taken as open shells only where all four functionals prefer that by 8 kJ/mol or more, since exact exchange favours it. Other singlet molecules are restricted and untested. r²SCAN has no exact exchange, and usually puts barriers too low. Spin–orbit coupling is left out, but for the levels of free O, OH and halogen atoms, which are from separate first-order PBE0 runs in our DFT code.", "thermal_terms": "Ideal gases at 1 bar, of rigid rotors with unscaled harmonic vibrations, each in one conformer. The entropy of modes under about 100 cm⁻¹ is damped by Grimme's formula. All the methods share these terms.", "rates": "Transition-state theory from the free reactants over each saddle, with Eckart's tunnelling. That is in series with their meeting, as hard spheres 5 Å across, and with the products' parting, by detailed balance with such a meeting (or for a single product, with its falling apart at kT/h). They're forward rates, in the limit of high pressure, with any complex in a steady state. An error of 10 kJ/mol changes one eightfold at 300 °C. The shared entropies' error can be tenfold too, and isn't in the spread."}, "known_errors": ["Against measurements on small molecules, ωB97M-V missed three of our five marks. Its reaction enthalpies are off by 7 kJ/mol on average (8%) in 27 cases with no transition metal, which passed, and by 20 (24%) in 14 with one, which missed. Its 16 rates of abstraction are off threefold on average, which passed. Its 12 other rates are off twentyfold, and their changes between like cases by 106%, which missed. The worst are its only two of transition metals: Ti(NMe2)4 with NH3 is ten million times too slow, for no known reason, and Fe(CO)4 with H2, which changes spin, 20,000 times too fast. Its 20 activation energies are off by 7 kJ/mol (42%), which missed. In that order CCSD(T), which lacks that Ti case, is off by 6%, 16%, elevenfold, eightfold and 21%. Four more cases have no calculated rate. Nearly all the rates are of silanes and germanes, and none is of Mo, W, Ru, Rh or Ir, nor of an exchange between centres, a silylation, an addition to an oxo or a transfer of O.", "In 47 random cases with a rate, most of them small, a separate search from other random starts gave one over ten times higher in 1 (2%), by 300,000 times, and over ten times lower in 2.", "DFT refines only the potential's lowest saddle for a stage, unless that fails. "], "molecules": {"Mo(EtCp)2": {"spin": "triplet", "other_spins_over_it_kJ_mol": {"singlet, as one determinant that mixes spins (⟨S²⟩ is 0.99 in ωB97M-V), so the pure spin's gap can be twice this": {"ωB97M-V": 29.4, "PW6B95-D3(BJ)": 28.2, "PBE0-D3(BJ)": 30.3, "r²SCAN-D4": 33.1}}, "charges_e": ["Mo +0.36"], "dipole_D": 1.06, "symmetry_number": 2}, "H2": {"spin": "singlet", "reacting_bonds": ["H–H 0.76 Å, order 1.00"], "dipole_D": 0.0, "symmetry_number": 2}, "MoH2(EtCp)2": {"spin": "singlet", "reacting_bonds": ["Mo–H 1.67 Å, order 0.84", "Mo–H 1.67 Å, order 0.85"], "charges_e": ["Mo +0.35"], "dipole_D": 0.99, "symmetry_number": 1}}, "the_parted_bond_in_the_product": "H–H 2.04 Å, order 0.00", "reaction_enthalpy_at_298_K_kJ_mol": {"ωB97M-V": -106.6, "PW6B95-D3(BJ)": -111.5, "PBE0-D3(BJ)": -112.7, "r²SCAN-D4": -117.9, "range": "11.3 kJ/mol, 10% of their mean size", "signs": "agree"}, "of_which_zero_point_kJ_mol": 23.1, "reaction_entropy_at_298_K_J_mol_K": -140.0, "ωB97M-V_reaction_free_energy_at_1_bar_kJ_mol": {"100 °C": -54.4, "200 °C": -40.2, "300 °C": -25.7, "400 °C": -11.3}, "paths": [{"whole_spin": "singlet", "tries": 76, "path": "The lowest found, which DFT didn't confirm whole, so it has no rate. A lower one may exist.", "stages": [{"no_saddle_in_DFT": "On the potential the free reactants can fall together into the product with no barrier. ωB97X-D3(BJ) single points at 18 places on that approach, from +33 to -118 kJ/mol over those molecules in their lowest spins, rise by 28 kJ/mol, so there may be a barrier of up to about that, but a search from their top found no saddle of this reaction."}]}, {"whole_spin": "triplet", "tries": 224, "path": "The lowest found. A lower one may exist.", "stages": [{"saddle_between": "the reactants' complex and the product, by descents in DFT", "imaginary_mode_cm-1": "668i", "enthalpy_over_the_free_reactants_at_298_K_kJ_mol": {"ωB97M-V": 76.4, "PW6B95-D3(BJ)": 75.7, "PBE0-D3(BJ)": 65.5, "r²SCAN-D4": 54.5, "range": "21.9 kJ/mol, 32% of their mean size", "signs": "agree"}, "of_which_zero_point_kJ_mol": 6.1, "entropy_at_298_K_J_mol_K": -100.7, "parting": ["H–H 1.30 Å, order 0.20"], "forming": ["Mo–H 1.70 Å, order 0.72", "Mo–H 1.71 Å, order 0.72"], "charge_on_the_first_reactants_atoms_e": 0.15, "spin_on_them": 1.95, "structure_Å": "Mo 0.00 0.00 0.00; C 0.23 -4.71 0.16; H 0.61 -4.24 1.08; H -0.37 -5.58 0.45; H 1.10 -5.07 -0.42; C -0.60 -3.72 -0.66; H -1.06 -4.23 -1.52; H -1.44 -3.35 -0.04; C 0.17 -2.53 -1.16; C -0.31 -1.55 -2.06; H -1.24 -1.61 -2.61; C 0.65 -0.50 -2.18; H 0.62 0.32 -2.90; C 1.72 -0.79 -1.29; H 2.66 -0.24 -1.19; C 1.36 -1.98 -0.58; H 1.99 -2.47 0.17; C 2.55 0.04 2.75; H 3.56 -0.08 3.17; H 1.84 0.01 3.59; H 2.34 -0.83 2.11; C 2.43 1.34 1.96; H 3.19 1.37 1.17; H 2.65 2.20 2.63; C 1.08 1.57 1.34; C -0.19 1.26 1.92; H -0.36 0.81 2.90; C -1.22 1.67 1.01; H -2.29 1.59 1.17; C -0.58 2.23 -0.14; H -1.08 2.63 -1.02; C 0.83 2.18 0.07; H 1.60 2.55 -0.61; H -0.55 -1.19 1.08; H -1.46 -0.87 0.21"}]}], "rates": {"whole_spin": "triplet", "caution": "The singlet path has no rate, and may lie lower, so the real rate may be far higher than the one given.", "°C": [100, 200, 300, 400], "log10_rate_constant_cm3_per_molecule_and_s": {"ωB97M-V": [-22.3, -19.9, -18.4, -17.3], "PW6B95-D3(BJ)": [-22.2, -19.9, -18.3, -17.3], "PBE0-D3(BJ)": [-20.8, -18.7, -17.4, -16.5], "r²SCAN-D4": [-19.2, -17.5, -16.4, -15.6], "range": [3.1, 2.4, 2.0, 1.7]}, "ωB97M-V_log10_chance_per_collision": [-13.5, -11.2, -9.7, -8.6], "ωB97M-V_limited_at_300_°C_by": "a saddle", "ωB97M-V_tunnelling_factor_at_the_highest_saddle": [1.3, 1.2, 1.1, 1.1]}, "doubts": ["A single product has to lose its energy in collisions, so at a reactor's low pressure the rate can be far lower, or the product may fall apart in another way.", "The singlet path has no rate, and may lie lower, so the real rate may be far higher than the one given.", "Some of these results are doubtful; see the notes after them."], "notes_on_the_results": {"doubts": ["The rate is the triplet path's, which the products in their lowest spins can reach only by a change of spin. That crossing wasn't calculated, and can make it far slower, unless they can first form in that spin at little cost."]}, "run_times": ["search over shapes, conformers and spins, with the learned potential OrbMol-v2, 2 runs (33 to 35 atoms): 263 to 283 s each on 16 vCPUs (Intel Xeon).", "ωB97X-D3(BJ) relaxations and vibrations, and single points in four functionals, in PySCF, 2 runs (33 to 35 atoms): 4,807 to 12,511 s each on 16 vCPUs (AMD EPYC).", "search over shapes, conformers and spins, with the learned potential OrbMol-v2 (2 atoms): 12 s on 4 vCPUs (Intel Xeon).", "ωB97X-D3(BJ) relaxations and vibrations, and single points in four functionals, in PySCF (2 atoms): 8 s on 4 vCPUs (AMD EPYC).", "search for a reaction's path, with the learned potential OrbMol-v2, 3 runs (35 atoms): 1,856 to 5,155 s each on 16 vCPUs (AMD EPYC).", "ωB97X-D3(BJ) single points along a path, and a saddle search from its top, in PySCF (35 atoms): 10,161 s on 16 vCPUs (AMD EPYC).", "ωB97X-D3(BJ) saddle search and vibrations, and single points in four functionals, in PySCF (35 atoms): 22,814 s on 16 vCPUs (AMD EPYC)."]}